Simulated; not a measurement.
{"material": "P-3m1 MgO₂H₂(0001) on P4₁2₁2 MgAs₄(100)", "family": "junctions of semiconductors and insulators", "design": {"substrate": "MgAs4", "film": "MgO2H2", "fit": 1}, "method": "One abrupt interface between two stoichiometric slabs in vacuum, at 0 K, with the film strained to the substrate. Indices are on the axes of each space group's standard setting. Each crystal was relaxed beforehand in r²SCAN+rVV10 in VASP. The learned potential PET-MAD ranked its faces and endings, and with D3 chose the arrangement, and but for magnetic metals and some other magnets set the film's thinning and inner displacements and each slab's far face, which DFT holds as they are. r²SCAN+rVV10 in our DFT code (PAW, 480 eV, dipole correction) relaxed up to 6 Å on each side of the interface, and the same atoms of each slab alone, for up to three pairs of endings. The values are those of the pair with the highest work of separation less the cost of its two cuts, which is the potential's less what the bare slabs gain in DFT. Band edges are those of the unstrained bulk crystals in HSE06, plus any spin–orbit shift from r²SCAN in VASP, lined up by the atoms' potentials in each slab's middle, and followed to the interface along any field there.", "check_against_measurements": {"summary": "The valence offsets were compared with published measurements on 103 pairs, whatever face was measured, and the conduction offsets on 40, many of them derived from measured gaps. They were 0.91 and 0.93 eV off (root mean square). Half of the valence offsets were within 0.38 eV, but 19 missed by over 1 eV, and the worst by 3.9 eV. Sorted afterwards, those with a face that is said to be made neutral by a partly filled plane, or with a warning of a field, did no better than predicting no change, and those with a gap of over 6 eV were about 1.2 eV off. The work and the dipole are unchecked. About a fifth of the library was added after this comparison: most of its magnets, ordered alloys and semimetals, every crystal of over 24 atoms, and those with Pr, Nd or a noble gas.", "properties": {"valence offset": {"bar": "missed, with a mean error in a change of 0.92 eV, against a bar of 0.35 and 1.76 for predicting no change", "least_change_taken_as_resolved": "0.95 eV"}, "conduction offset": {"bar": "missed, with a mean error in a change of 0.70 eV, against a bar of 0.35 and 1.42 for predicting no change", "least_change_taken_as_resolved": "0.95 eV"}}}, "warnings": ["Nothing tests how far the two crystals would react in time, or whether this interface could be grown. Other faces, endings or oxygen contents can give very different values."], "caution": "Some of these results are doubtful; see the notes after them.", "substrate": {"formula": "MgAs4", "space_group": "P4_12_12", "lattice_lengths_A": [5.401, 5.401, 15.846], "face": "(100)", "cells_in_the_ending": 1, "outer_planes_before_relaxing": "Mg, As at 1.1 Å, As at 1.5 Å, As at 2.0 Å (the cut goes through a plane of As₂, and leaves it partly filled, with As)", "on_the_relaxed_bare_face": "each element's outermost atom lies at a depth of 0.0 Å for As and 0.1 Å for Mg", "hse06_gap_eV": 1.4, "r2scan_rvv10_gap_without_spin_orbit_coupling_eV": 1.08, "spin_orbit_coupling_included": true, "bare_ionisation_energy_eV": 5.11, "bare_electron_affinity_eV": 3.71}, "film": {"formula": "MgO2H2", "space_group": "P-3m1", "lattice_lengths_A": [3.12, 3.12, 4.574], "face": "(0001)", "cells_in_the_ending": 1, "outer_planes_before_relaxing": "H, O at 1.0 Å, Mg at 2.0 Å", "on_the_relaxed_bare_face": "each element's outermost atom lies at a depth of 0.0 Å for H, 1.0 Å for O and 2.0 Å for Mg", "note": "The lattice lengths are the unstrained crystal's, and the bare levels the strained film's.", "hse06_gap_eV": 6.54, "r2scan_rvv10_gap_without_spin_orbit_coupling_eV": 5.34, "spin_orbit_coupling_included": false, "bare_ionisation_energy_eV": 5.55, "bare_electron_affinity_eV": -1.0}, "fit": "10 cells of MgO₂H₂(0001) on 1 of MgAs₄(100), with [1-100] along [010], in 85.6 Å² and 290 atoms; the film is strained by +1.6% and −0.1% in the plane and +0.0% along its normal", "values": {"valence_offset_eV": -3.38, "conduction_offset_eV": 1.76, "work_of_separation_J_per_m2": 0.44, "shortest_distance_across_A": 2.13, "interface_dipole_eV": -2.94, "alignment": "straddling (type I), with the lower conduction edge in MgAs₄ and the higher valence edge in MgAs₄"}, "standard_errors": {}, "definitions": {"valence_offset_eV": "The film's valence edge less the substrate's.", "conduction_offset_eV": "The film's conduction edge less the substrate's.", "work_of_separation_J_per_m2": "The energy to part the interface into two relaxed slabs, with the film still strained.", "shortest_distance_across_A": "The shortest distance between an atom of the substrate and one of the film.", "interface_dipole_eV": "How far joining raises the film's levels against the substrate's, from where a common vacuum level puts them."}, "search": ["the learned potential PET-MAD, with D3's dispersion, relaxed 32 placings of 2 pairs of endings, and has a work of separation of 0.41 J/m² for this one", "MgAs₄ ends, before relaxing and in one cell of its face, in Mg, As at 1.1 Å, As at 1.5 Å, As at 2.0 Å (the cut goes through a plane of As₂, and leaves it partly filled, with As)", "MgO₂H₂ ends, before relaxing and in one cell of its face, in H, O at 1.0 Å, Mg at 2.0 Å"], "other_endings": ["in the same DFT with MgAs₄ ending in Mg, As at 0.9 Å, As₂ at 1.5 Å, As at 2.0 Å (the cut goes through a plane of As₃, and leaves it partly filled, with As), which ranks 0.05 J/m² behind: valence offset −3.38 eV, conduction offset +1.76 eV, dipole −2.68 eV and work of separation 0.43 J/m², with a bare ionisation energy of 4.85 eV for MgAs₄ and O–Mg nearest across (its joined cell's furthest atom, of As, moved 1.11 Å)"], "bonding": "shortest distance across 2.13 Å (O–Mg, the film's atom first); contacts within 1.17 times their covalent radii and 0.7 Å of both atoms' shortest: O–Mg 3.5 per nm² at 2.13–2.18 Å", "structure": {"cell_A": [[5.401, 0.0, 0.0], [0.0, 15.846, 0.0], [0.0, 0.0, 60.48]], "symbols": "Mg As As As As Mg As As As As As As As As Mg Mg As As As As As As As As Mg Mg As As As As As As As As Mg Mg As As As As As As As As Mg Mg As As As As As As As As Mg Mg As As As As As As As As Mg Mg As As As As As As As As Mg Mg As As As As As As As As Mg As As As As Mg H O Mg O H H O Mg O H H O Mg O H H O Mg O H H O Mg O H H O Mg O H H O Mg O H H O Mg O H H O Mg O H H O Mg O H H O Mg O H H O Mg O H H O Mg O H H O Mg O H H O Mg O H H O Mg O H H O Mg O H H O Mg O H H O Mg O H H O Mg O H H O Mg O H H O Mg O H H O Mg O H H O Mg O H H O Mg O H H O Mg O H H O Mg O H H O Mg O H H O Mg O H H O Mg O H H O Mg O H H O Mg O H H O Mg O H H O Mg O H H O Mg O H H O Mg O H H O Mg O H H O Mg O H H O Mg O H H O Mg O H", "substrate_atoms": 90, "positions_from_the_learned_potential_A": [[4.22, 0.4, 7.96], [2.73, 2.51, 7.88], [3.22, 13.86, 8.37], [1.2, 1.0, 8.92], [5.0, 12.58, 9.45], [3.67, 3.81, 9.98], [2.4, 15.12, 10.27], [5.34, 1.95, 10.76], [3.64, 11.22, 10.93], [4.87, 5.98, 11.05], [0.6, 13.86, 11.27], [1.71, 3.22, 11.72], [0.04, 9.97, 11.72], [3.03, 7.2, 12.1], [4.37, 15.78, 12.25], [1.69, 11.91, 12.8], [0.29, 4.76, 12.98], [2.85, 1.95, 13.42], [4.45, 8.68, 13.5], [3.26, 13.86, 13.78], [2.16, 5.94, 14.01], [0.95, 0.75, 14.25], [2.58, 9.9, 14.42], [5.04, 12.63, 14.83], [3.77, 3.96, 14.95], [1.07, 7.92, 15.52], [2.34, 15.1, 15.64], [5.28, 1.98, 16.05], [3.65, 11.14, 16.23], [4.86, 5.94, 16.46], [0.54, 13.87, 16.71], [1.75, 3.22, 16.95], [0.12, 9.9, 17.12], [3.06, 7.18, 17.53], [4.33, 0.0, 17.65], [1.63, 11.88, 18.22], [0.36, 4.71, 18.34], [2.82, 1.98, 18.75], [4.45, 8.67, 18.93], [3.24, 13.86, 19.16], [2.16, 5.94, 19.41], [0.95, 0.75, 19.65], [2.58, 9.9, 19.82], [5.04, 12.63, 20.23], [3.77, 3.96, 20.35], [1.07, 7.92, 20.92], [2.34, 15.1, 21.04], [5.28, 1.98, 21.45], [3.65, 11.14, 21.63], [4.86, 5.94, 21.86], [0.54, 13.87, 22.11], [1.75, 3.22, 22.35], [0.12, 9.9, 22.53], [3.06, 7.18, 22.93], [4.33, 0.0, 23.05], [1.63, 11.88, 23.62], [0.36, 4.71, 23.74], [2.82, 1.98, 24.15], [4.45, 8.67, 24.33], [3.24, 13.86, 24.56], [2.16, 5.94, 24.81], [0.95, 0.75, 25.05], [2.58, 9.9, 25.23], [5.04, 12.63, 25.63], [3.77, 3.96, 25.75], [1.07, 7.92, 26.32], [2.34, 15.1, 26.44], [5.28, 1.98, 26.85], [3.65, 11.14, 27.03], [4.87, 5.9, 27.28], [0.55, 13.87, 27.49], [1.77, 3.16, 27.8], [0.14, 9.93, 27.84], [2.99, 7.08, 28.28], [4.44, 15.84, 28.54], [1.66, 11.98, 29.04], [0.34, 4.65, 29.19], [2.7, 1.85, 29.6], [4.35, 8.68, 29.52], [3.32, 13.9, 30.02], [2.2, 5.85, 30.22], [0.89, 0.71, 30.53], [2.58, 9.94, 30.5], [5.07, 12.55, 30.97], [0.94, 8.01, 31.11], [2.29, 15.08, 31.9], [3.8, 10.9, 32.34], [0.65, 13.58, 32.86], [0.11, 9.44, 33.08], [1.65, 11.39, 34.3], [4.43, 12.99, 52.6], [4.41, 13.0, 51.64], [3.52, 11.41, 50.63], [5.33, 11.41, 49.59], [5.32, 11.41, 48.63], [4.42, 12.99, 48.0], [4.41, 12.99, 47.04], [3.52, 11.41, 46.0], [5.32, 11.41, 44.97], [5.32, 11.41, 44.0], [4.42, 12.99, 43.43], [4.41, 12.99, 42.46], [3.52, 11.41, 41.43], [5.32, 11.41, 40.4], [5.34, 11.4, 39.44], [4.43, 12.97, 38.79], [4.4, 12.99, 37.83], [3.55, 11.42, 36.84], [5.4, 11.38, 35.72], [4.92, 11.08, 34.93], [4.43, 0.31, 52.6], [4.41, 0.32, 51.64], [3.52, 14.58, 50.63], [5.33, 14.58, 49.59], [5.32, 14.58, 48.63], [4.42, 0.32, 48.0], [4.41, 0.32, 47.04], [3.52, 14.58, 46.0], [5.32, 14.58, 44.97], [5.32, 14.58, 44.0], [4.42, 0.32, 43.43], [4.41, 0.32, 42.46], [3.52, 14.58, 41.43], [5.32, 14.58, 40.4], [5.25, 14.66, 39.44], [4.43, 0.47, 38.81], [4.43, 0.34, 37.86], [3.54, 14.64, 36.88], [5.26, 14.58, 35.83], [5.27, 14.54, 34.86], [1.73, 14.57, 52.6], [1.71, 14.58, 51.64], [0.82, 13.0, 50.63], [2.63, 13.0, 49.59], [2.61, 12.99, 48.63], [1.72, 14.58, 48.0], [1.71, 14.58, 47.04], [0.82, 12.99, 46.0], [2.62, 13.0, 44.97], [2.61, 12.99, 44.0], [1.72, 14.58, 43.43], [1.71, 14.58, 42.46], [0.82, 12.99, 41.43], [2.62, 13.0, 40.4], [2.62, 13.04, 39.44], [1.67, 14.56, 38.78], [1.72, 14.56, 37.82], [0.79, 13.05, 36.78], [2.57, 12.83, 35.6], [2.91, 13.37, 34.88], [4.43, 3.48, 52.6], [4.41, 3.49, 51.64], [3.52, 1.9, 50.63], [5.33, 1.9, 49.59], [5.32, 1.9, 48.63], [4.42, 3.49, 48.0], [4.41, 3.49, 47.04], [3.52, 1.9, 46.0], [5.32, 1.9, 44.97], [5.32, 1.9, 44.0], [4.42, 3.49, 43.43], [4.41, 3.49, 42.46], [3.52, 1.9, 41.43], [5.32, 1.9, 40.4], [5.37, 1.95, 39.44], [4.4, 3.45, 38.76], [4.42, 3.47, 37.8], [3.52, 1.9, 36.72], [5.33, 1.89, 35.73], [5.36, 1.85, 34.77], [1.73, 1.9, 52.6], [1.71, 1.9, 51.64], [0.82, 0.32, 50.63], [2.63, 0.32, 49.59], [2.61, 0.32, 48.63], [1.72, 1.9, 48.0], [1.71, 1.9, 47.04], [0.82, 0.32, 46.0], [2.62, 0.32, 44.97], [2.61, 0.32, 44.0], [1.72, 1.9, 43.43], [1.71, 1.9, 42.46], [0.82, 0.32, 41.43], [2.62, 0.32, 40.4], [2.61, 0.31, 39.44], [1.77, 1.89, 38.75], [1.73, 1.89, 37.79], [0.81, 0.33, 36.75], [2.62, 0.26, 35.77], [2.65, 0.2, 34.81], [4.43, 6.65, 52.6], [4.41, 6.66, 51.64], [3.52, 5.07, 50.63], [5.33, 5.07, 49.59], [5.32, 5.07, 48.63], [4.42, 6.65, 48.0], [4.41, 6.66, 47.04], [3.52, 5.07, 46.0], [5.32, 5.07, 44.97], [5.32, 5.07, 44.0], [4.42, 6.65, 43.43], [4.41, 6.66, 42.46], [3.52, 5.07, 41.43], [5.32, 5.07, 40.4], [5.35, 5.0, 39.44], [4.45, 6.49, 38.87], [4.44, 6.6, 37.92], [3.53, 5.06, 36.77], [5.33, 5.08, 35.77], [5.34, 5.11, 34.82], [1.73, 5.07, 52.6], [1.71, 5.07, 51.64], [0.82, 3.49, 50.63], [2.63, 3.49, 49.59], [2.61, 3.49, 48.63], [1.72, 5.07, 48.0], [1.71, 5.07, 47.04], [0.82, 3.49, 46.0], [2.62, 3.49, 44.97], [2.61, 3.49, 44.0], [1.72, 5.07, 43.43], [1.71, 5.07, 42.46], [0.82, 3.49, 41.43], [2.62, 3.49, 40.4], [2.61, 3.49, 39.44], [1.76, 5.06, 38.78], [1.73, 5.06, 37.82], [0.82, 3.48, 36.75], [2.63, 3.49, 35.74], [2.62, 3.49, 34.79], [4.43, 9.82, 52.6], [4.41, 9.83, 51.64], [3.52, 8.24, 50.63], [5.33, 8.24, 49.59], [5.32, 8.24, 48.63], [4.42, 9.82, 48.0], [4.41, 9.82, 47.04], [3.52, 8.24, 46.0], [5.32, 8.24, 44.97], [5.32, 8.24, 44.0], [4.42, 9.82, 43.43], [4.41, 9.82, 42.46], [3.52, 8.24, 41.43], [5.32, 8.24, 40.4], [5.26, 8.18, 39.44], [4.38, 9.87, 38.84], [4.39, 9.85, 37.88], [3.56, 8.17, 36.96], [5.29, 8.22, 35.93], [5.24, 8.37, 34.97], [1.73, 8.23, 52.6], [1.71, 8.24, 51.64], [0.82, 6.66, 50.63], [2.63, 6.66, 49.59], [2.61, 6.66, 48.63], [1.72, 8.24, 48.0], [1.71, 8.24, 47.04], [0.82, 6.66, 46.0], [2.62, 6.66, 44.97], [2.61, 6.66, 44.0], [1.72, 8.24, 43.43], [1.71, 8.24, 42.46], [0.82, 6.66, 41.43], [2.62, 6.66, 40.4], [2.62, 6.65, 39.44], [1.7, 8.24, 38.85], [1.75, 8.26, 37.89], [0.83, 6.64, 36.8], [2.65, 6.71, 35.82], [2.71, 6.78, 34.87], [1.73, 11.4, 52.6], [1.71, 11.41, 51.64], [0.82, 9.83, 50.63], [2.63, 9.83, 49.59], [2.61, 9.82, 48.63], [1.72, 11.41, 48.0], [1.71, 11.41, 47.04], [0.82, 9.83, 46.0], [2.62, 9.83, 44.97], [2.61, 9.83, 44.0], [1.72, 11.41, 43.43], [1.71, 11.41, 42.46], [0.82, 9.83, 41.43], [2.62, 9.83, 40.4], [2.59, 9.8, 39.44], [1.74, 11.45, 38.72], [1.71, 11.42, 37.76], [0.81, 9.77, 36.85], [2.6, 9.99, 35.63], [3.0, 9.46, 34.92]], "relaxed_positions_A": [[4.22, 0.4, 7.96], [2.73, 2.51, 7.88], [3.22, 13.86, 8.37], [1.2, 1.0, 8.92], [5.0, 12.58, 9.45], [3.67, 3.81, 9.98], [2.4, 15.12, 10.27], [5.34, 1.95, 10.76], [3.64, 11.22, 10.93], [4.87, 5.98, 11.05], [0.6, 13.86, 11.27], [1.71, 3.22, 11.72], [0.04, 9.97, 11.72], [3.03, 7.2, 12.1], [4.37, 15.78, 12.25], [1.69, 11.91, 12.8], [0.29, 4.76, 12.98], [2.85, 1.95, 13.42], [4.45, 8.68, 13.5], [3.26, 13.86, 13.78], [2.16, 5.94, 14.01], [0.95, 0.75, 14.25], [2.58, 9.9, 14.42], [5.04, 12.63, 14.83], [3.77, 3.96, 14.95], [1.07, 7.92, 15.52], [2.34, 15.1, 15.64], [5.28, 1.98, 16.05], [3.65, 11.14, 16.23], [4.86, 5.94, 16.46], [0.54, 13.87, 16.71], [1.75, 3.22, 16.95], [0.12, 9.9, 17.12], [3.06, 7.18, 17.53], [4.33, 0.0, 17.65], [1.63, 11.88, 18.22], [0.36, 4.71, 18.34], [2.82, 1.98, 18.75], [4.45, 8.67, 18.93], [3.24, 13.86, 19.16], [2.16, 5.94, 19.41], [0.95, 0.75, 19.65], [2.58, 9.9, 19.82], [5.04, 12.63, 20.23], [3.77, 3.96, 20.35], [1.07, 7.92, 20.92], [2.34, 15.1, 21.04], [5.28, 1.98, 21.45], [3.65, 11.14, 21.63], [4.86, 5.94, 21.86], [0.54, 13.87, 22.11], [1.75, 3.22, 22.35], [0.12, 9.9, 22.53], [3.06, 7.18, 22.93], [4.33, 0.0, 23.05], [1.63, 11.88, 23.62], [0.36, 4.71, 23.74], [2.82, 1.98, 24.15], [4.45, 8.67, 24.33], [3.24, 13.86, 24.56], [2.16, 5.94, 24.81], [0.95, 0.75, 25.05], [2.58, 9.9, 25.23], [5.04, 12.63, 25.63], [3.77, 3.96, 25.75], [1.07, 7.92, 26.32], [2.34, 15.1, 26.44], [5.28, 1.98, 26.85], [3.65, 11.14, 27.03], [4.89, 5.89, 27.31], [0.55, 13.86, 27.51], [1.74, 3.19, 27.81], [0.14, 9.92, 27.85], [3.0, 7.07, 28.31], [4.38, 15.82, 28.43], [1.67, 11.94, 29.02], [0.34, 4.64, 29.24], [2.72, 1.86, 29.64], [4.38, 8.67, 29.54], [3.32, 13.93, 30.05], [2.25, 5.81, 30.27], [0.95, 0.67, 30.51], [2.6, 9.94, 30.5], [5.07, 12.55, 31.01], [0.98, 7.97, 31.14], [2.34, 15.1, 31.96], [3.8, 10.9, 32.37], [0.64, 13.64, 32.9], [0.14, 9.46, 33.09], [1.67, 11.41, 34.33], [4.44, 12.99, 52.6], [4.42, 12.99, 51.65], [3.52, 11.41, 50.63], [5.33, 11.41, 49.59], [5.32, 11.41, 48.63], [4.43, 12.99, 48.01], [4.42, 12.99, 47.04], [3.52, 11.41, 46.01], [5.33, 11.41, 44.98], [5.32, 11.41, 44.01], [4.43, 12.99, 43.43], [4.42, 12.99, 42.47], [3.52, 11.41, 41.43], [5.33, 11.41, 40.4], [5.34, 11.39, 39.44], [4.44, 12.97, 38.82], [4.4, 12.99, 37.86], [3.57, 11.42, 36.86], [5.4, 11.39, 35.74], [4.94, 11.08, 34.94], [4.44, 0.31, 52.6], [4.42, 0.32, 51.65], [3.52, 14.58, 50.63], [5.33, 14.58, 49.59], [5.32, 14.58, 48.63], [4.43, 0.31, 48.01], [4.42, 0.31, 47.04], [3.52, 14.58, 46.01], [5.33, 14.58, 44.98], [5.32, 14.58, 44.01], [4.43, 0.31, 43.43], [4.42, 0.31, 42.47], [3.52, 14.58, 41.43], [5.33, 14.58, 40.4], [5.25, 14.66, 39.45], [4.44, 0.48, 38.84], [4.43, 0.35, 37.89], [3.54, 14.65, 36.91], [5.26, 14.58, 35.85], [5.26, 14.57, 34.88], [1.74, 14.57, 52.6], [1.72, 14.58, 51.65], [0.82, 12.99, 50.63], [2.63, 12.99, 49.59], [2.62, 12.99, 48.63], [1.73, 14.57, 48.01], [1.72, 14.58, 47.04], [0.82, 12.99, 46.01], [2.63, 12.99, 44.98], [2.62, 12.99, 44.01], [1.73, 14.57, 43.43], [1.72, 14.58, 42.47], [0.82, 12.99, 41.43], [2.63, 12.99, 40.4], [2.62, 13.04, 39.44], [1.67, 14.56, 38.81], [1.73, 14.56, 37.85], [0.8, 13.05, 36.8], [2.57, 12.84, 35.63], [2.88, 13.39, 34.9], [4.44, 3.48, 52.6], [4.42, 3.49, 51.65], [3.52, 1.9, 50.63], [5.33, 1.9, 49.59], [5.32, 1.9, 48.63], [4.43, 3.48, 48.01], [4.42, 3.48, 47.04], [3.52, 1.9, 46.01], [5.33, 1.9, 44.98], [5.32, 1.9, 44.01], [4.43, 3.48, 43.43], [4.42, 3.48, 42.47], [3.52, 1.9, 41.43], [5.33, 1.9, 40.4], [5.38, 1.95, 39.44], [4.4, 3.46, 38.78], [4.42, 3.47, 37.82], [3.52, 1.9, 36.74], [5.33, 1.89, 35.75], [5.34, 1.84, 34.8], [1.74, 1.89, 52.6], [1.72, 1.9, 51.65], [0.82, 0.32, 50.63], [2.63, 0.32, 49.59], [2.62, 0.31, 48.63], [1.73, 1.9, 48.01], [1.72, 1.9, 47.04], [0.82, 0.31, 46.01], [2.63, 0.32, 44.98], [2.62, 0.31, 44.01], [1.73, 1.9, 43.43], [1.72, 1.9, 42.47], [0.82, 0.31, 41.43], [2.63, 0.32, 40.4], [2.62, 0.3, 39.44], [1.78, 1.89, 38.78], [1.73, 1.89, 37.82], [0.81, 0.33, 36.77], [2.62, 0.25, 35.79], [2.66, 0.22, 34.83], [4.44, 6.65, 52.6], [4.42, 6.65, 51.65], [3.52, 5.07, 50.63], [5.33, 5.07, 49.59], [5.32, 5.07, 48.63], [4.43, 6.65, 48.01], [4.42, 6.65, 47.04], [3.52, 5.07, 46.01], [5.33, 5.07, 44.98], [5.32, 5.07, 44.01], [4.43, 6.65, 43.43], [4.42, 6.65, 42.47], [3.52, 5.07, 41.43], [5.33, 5.07, 40.4], [5.37, 4.99, 39.44], [4.46, 6.48, 38.89], [4.44, 6.6, 37.94], [3.53, 5.06, 36.78], [5.33, 5.08, 35.78], [5.33, 5.12, 34.83], [1.74, 5.06, 52.6], [1.72, 5.07, 51.65], [0.82, 3.49, 50.63], [2.63, 3.49, 49.59], [2.62, 3.48, 48.63], [1.73, 5.07, 48.01], [1.72, 5.07, 47.04], [0.82, 3.48, 46.01], [2.63, 3.48, 44.98], [2.62, 3.48, 44.01], [1.73, 5.07, 43.43], [1.72, 5.07, 42.47], [0.82, 3.48, 41.43], [2.63, 3.48, 40.4], [2.61, 3.49, 39.44], [1.76, 5.07, 38.8], [1.73, 5.06, 37.84], [0.82, 3.48, 36.76], [2.63, 3.49, 35.75], [2.62, 3.49, 34.79], [4.44, 9.82, 52.6], [4.42, 9.82, 51.65], [3.52, 8.24, 50.63], [5.33, 8.24, 49.59], [5.32, 8.24, 48.63], [4.43, 9.82, 48.01], [4.42, 9.82, 47.04], [3.52, 8.24, 46.01], [5.33, 8.24, 44.98], [5.32, 8.24, 44.01], [4.43, 9.82, 43.43], [4.42, 9.82, 42.47], [3.52, 8.24, 41.43], [5.33, 8.24, 40.4], [5.26, 8.18, 39.44], [4.39, 9.87, 38.87], [4.4, 9.85, 37.91], [3.56, 8.17, 36.98], [5.29, 8.22, 35.95], [5.23, 8.34, 34.98], [1.74, 8.23, 52.6], [1.72, 8.24, 51.65], [0.82, 6.65, 50.63], [2.63, 6.65, 49.59], [2.62, 6.65, 48.63], [1.73, 8.24, 48.01], [1.72, 8.24, 47.04], [0.82, 6.65, 46.01], [2.63, 6.65, 44.98], [2.62, 6.65, 44.01], [1.73, 8.24, 43.43], [1.72, 8.24, 42.47], [0.82, 6.65, 41.43], [2.63, 6.65, 40.4], [2.64, 6.66, 39.44], [1.69, 8.24, 38.87], [1.75, 8.26, 37.91], [0.82, 6.63, 36.81], [2.64, 6.72, 35.84], [2.7, 6.76, 34.88], [1.74, 11.4, 52.6], [1.72, 11.41, 51.65], [0.82, 9.82, 50.63], [2.63, 9.82, 49.59], [2.62, 9.82, 48.63], [1.73, 11.41, 48.01], [1.72, 11.41, 47.04], [0.82, 9.82, 46.01], [2.63, 9.82, 44.98], [2.62, 9.82, 44.01], [1.73, 11.41, 43.43], [1.72, 11.41, 42.47], [0.82, 9.82, 41.43], [2.63, 9.82, 40.4], [2.59, 9.8, 39.44], [1.75, 11.45, 38.74], [1.71, 11.43, 37.78], [0.82, 9.77, 36.87], [2.59, 10.0, 35.65], [2.99, 9.46, 34.94]], "largest_force_eV_per_A": 0.026}, "notes_on_the_results": {"warnings": ["Alone, the slab of MgAs₄ has states deep in its gap, as a face that isn't fully reconstructed does. Its bare levels, the dipole and the work may therefore be far from a real surface's, and so may the line-up where the crystals hardly bond."]}, "run_times": ["structure search with the learned potential PET-MAD and D3 (290 atoms): 1,080 s on 16 vCPUs (AMD EPYC).", "r²SCAN+rVV10 potentials and edges of a bulk crystal in our DFT code, 2 runs (5 to 20 atoms): 3 to 9 s each on 16 vCPUs (AMD EPYC).", "HSE06 band edges of a bulk crystal in our DFT code, 2 runs (5 to 20 atoms): 7 to 27 s each on 16 vCPUs (AMD EPYC).", "r²SCAN+rVV10 relaxation of a slab in our DFT code, 6 runs (90 to 290 atoms): 160 to 3,680 s each on 16 vCPUs (Intel Xeon).", "r²SCAN+rVV10 single point of a slab in our DFT code, 5 runs (90 to 290 atoms): 87 to 477 s each on 16 vCPUs (Intel Xeon)."]}